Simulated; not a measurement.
{"property": "nucleation of a metal on a surface: a small cluster, flat against heaped", "metal": "Ta", "atoms": 4, "substrate": "bare tetragonal W₂N(001), of the β-Mo₂N type", "series": ["Ta clusters on bare tetragonal W₂N(001), of the β-Mo₂N type, by the number of atoms", "Clusters of 4 atoms on bare tetragonal W₂N(001), of the β-Mo₂N type, by the metal", "Clusters of 4 Ta atoms, by the substrate"], "slab": "The slab was cut from the bulk crystal, with 4 atomic layers. The lowest 2 are held at the bulk's places. Its cell has 96 atoms. This ordered crystal is a model of the cubic phase, whose N atoms are disordered. So a structure in which the slab's atoms have moved far can count some of that gain as binding.", "method": "Plane-wave PAW DFT, with a dipole correction, a 3×3 k-mesh and 0.15 eV of Gaussian smearing, from which the energies are extrapolated to none. PBEsol (cutoff 510 eV) chose the structures. r²SCAN+rVV10 (510 eV) and RPBE (510 eV) relaxed those again wherever they give a value, with no wider search. All are on r²SCAN+rVV10's lattice. In the DFT code each final energy had a search for lower electronic states with collinear spins, which doesn't try every magnetic order. There is no spin–orbit, zero-point or thermal term, and no vibrations were calculated. The free atom is in each method's lowest state, which needn't be the real atom's.", "search": "The learned potentials PET-MAD-S v1.6.0 and PET-OMat-S v1.0.0 (with D3) and a third one relaxed 482 random, grown and altered starts, and any that split or came within 4.3 Å of its periodic image was dropped. PBEsol at 450 eV on a 2×2 k-mesh shifted off Γ began to relax 19 of their low structures, and went on with 8, of which 4 had the full settings. A potential also chose some of the relaxations' steps, but every structure here ends on DFT's own forces (at most 0.06 eV/Å, or 0.08 in the other relaxed methods).", "definitions": "A cluster is heaped if an atom sits on top of others, or stands over 1.2 Å above one and clearly further from the slab, so an upright one counts. Any other is called flat, and can be tilted, puckered or even three-dimensional. Either may be a saddle. One under which a bond of the slab has parted counts apart, as reacted. Reactions, alloying and defects weren't searched for. But for their difference, the energies are of the lower of flat and heaped, and a positive binding is a gain.", "known_errors": "This method missed our own marks against measurements. In r²SCAN+rVV10, dimers' binding on metals had a median error of 47% (0.09 eV; always guessing the measured median gives 34%), too strong in 6 of 14, with the right sign in 10 of 11 changes over 0.1 eV. Lone atoms' binding, nearly all on metals, had a median error of 26% (0.53 eV; always guessing the measured median gives 15%), too strong in 21 of 26, with the right sign in 48 of 62 changes over 0.1 eV. Whether the flat cluster of six is the lower gave the observed wetting in 50 of 59 pairs, and wrongly said 'wets' in 9 and 'does not wet' in 0, while guessing that metals alone are wetted gets 50. No nitride, silica or passivated face was among these. A search of twice the effort from another seed, on 25 random pairs of this sort, ended over 0.1 eV lower for 8 of 129 structures and as much higher for 1 (by at most 1.2 eV, or 11% of that one's binding against free atoms). It found 6 forms that the first hadn't, and missed 3. With a denser mesh (and a metal one layer thicker) or a wider sheet, the binding per atom of 12 clusters of four against free atoms moved by at most 0.09 eV (2%). Heaped less flat moved by at most 0.11 eV (10% of its mean size), but for one case whose new search missed the lowest heap, by 2.0 eV.", "doubts": ["Some of these results are doubtful; see the notes after them."], "energies_eV": {"heaped less flat, for the whole cluster (positive if flat is lower)": {"PBEsol": 2.83, "r²SCAN+rVV10": 2.73, "RPBE": 2.19}, "binding per atom, against lone adatoms": {"PBEsol": 0.74, "r²SCAN+rVV10": 0.79, "RPBE": 0.75}, "binding of the last atom, against a lone adatom": {"PBEsol": 1.49, "r²SCAN+rVV10": 1.49, "RPBE": 1.63}, "energy per atom over the bulk metal": {"PBEsol": 0.86, "r²SCAN+rVV10": 0.79, "RPBE": 0.94}, "binding per atom, against free atoms": {"PBEsol": 8.07, "r²SCAN+rVV10": 7.51, "RPBE": 6.54}, "binding against two clusters, of 2 and 2 atoms": {"PBEsol": 1.96, "r²SCAN+rVV10": 2.07, "RPBE": 2.26}}, "agreement_on_the_sign": {"heaped less flat, for the whole cluster (positive if flat is lower)": "all 3 methods agree", "binding per atom, against lone adatoms": "all 3 methods agree"}, "reacted_over_the_lowest_intact_in_PBEsol_eV": -0.7, "structures_in_PBEsol": {"surface_cell_ang": [[12.1, 0.0], [0.0, 12.1]], "flat": {"shape": "planar", "raised_atoms": 0, "distances_between_neighbours_ang": [2.72, 2.72, 2.72, 2.72, 3.34], "each_atom's_nearest_in_the_slab_ang": ["N 2.01", "W 2.60, W 2.75, W 2.75", "W 2.60, W 2.75, W 2.75", "N 2.01"], "heights_over_the_clean_slab's_highest_atom_but_H_ang": [1.62, 1.58, 1.58, 1.62], "largest_move_of_a_slab_atom_but_H_ang": 0.4, "bader_charge_e": 1.39, "atoms'_Hirshfeld_moments_muB": [0.0, 0.0, 0.0, 0.0], "moment_of_the_cell_muB": 0.0, "work_function_eV": 3.74, "binding_within_the_cluster_lifted_off_and_frozen_eV": 14.53, "binding_of_that_frozen_cluster_to_the_slab_eV": 17.75, "distance_to_its_periodic_image_ang": 9.4, "atoms_from_its_middle_ang": ["Ta -1.52 1.52 0.02", "Ta -1.18 -1.18 -0.02", "Ta 1.18 1.18 -0.02", "Ta 1.52 -1.52 0.02"], "nearest_slab_atoms_ang": ["N 1.55 -1.55 -1.99", "N -1.55 1.55 -1.99", "W 0.00 0.00 -2.01", "W 0.12 3.03 -1.75", "W -0.12 -3.03 -1.75", "W 3.03 0.12 -1.75", "W -3.03 -0.12 -1.75", "W -3.07 3.07 -1.92", "W 3.07 -3.07 -1.92", "W 2.98 2.98 -1.85", "W -2.98 -2.98 -1.85"]}, "heaped": {"shape": "three-dimensional", "raised_atoms": 1, "distances_between_neighbours_ang": [2.57, 2.63, 2.63, 2.79, 2.79, 3.01], "each_atom's_nearest_in_the_slab_ang": ["N 2.11", "N 2.11", "W 4.19", "W 2.76, W 2.81, W 2.81, W 3.15"], "heights_over_the_clean_slab's_highest_atom_but_H_ang": [1.68, 1.68, 3.7, 1.68], "largest_move_of_a_slab_atom_but_H_ang": 0.31, "bader_charge_e": 1.31, "atoms'_Hirshfeld_moments_muB": [0.2, 0.2, 1.0, 0.1], "moment_of_the_cell_muB": 1.7, "work_function_eV": 3.78, "binding_within_the_cluster_lifted_off_and_frozen_eV": 17.83, "binding_of_that_frozen_cluster_to_the_slab_eV": 11.62, "distance_to_its_periodic_image_ang": 9.4, "atoms_from_its_middle_ang": ["Ta -1.61 0.52 -0.51", "Ta 0.51 -1.61 -0.51", "Ta -0.01 -0.01 1.52", "Ta 1.11 1.11 -0.50"], "nearest_slab_atoms_ang": ["N -2.11 1.02 -2.49", "N 1.03 -2.12 -2.49", "W -0.54 -0.55 -2.60", "W 2.50 2.49 -2.46", "W 2.51 -0.45 -2.38", "W -0.45 2.51 -2.38", "W -3.64 -0.66 -2.40", "W -0.65 -3.64 -2.40"]}, "reacted": {"shape": "planar", "distances_between_neighbours_ang": [2.63, 2.77, 2.83, 2.83], "each_atom's_nearest_in_the_slab_ang": ["W 2.69, W 2.77, W 2.81, W 2.95", "N 2.05", "N 1.99", "N 1.93"], "heights_over_the_clean_slab's_highest_atom_but_H_ang": [1.43, 1.62, 1.76, 1.3], "slab_bonds_parted": {"N–W": 5}, "largest_move_of_a_slab_atom_but_H_ang": 1.94, "bader_charge_e": 1.88, "atoms'_Hirshfeld_moments_muB": [0.0, 0.0, 0.0, 0.0], "moment_of_the_cell_muB": 0.0, "work_function_eV": 3.84, "distance_to_its_periodic_image_ang": 6.5, "atoms_from_its_middle_ang": ["Ta 0.22 0.74 -0.10", "Ta -2.53 0.49 0.10", "Ta -0.72 -1.69 0.23", "Ta 3.03 0.47 -0.23"], "nearest_slab_atoms_ang": ["N 3.33 2.37 -0.39", "N 0.52 -2.94 -0.69", "N -2.97 0.89 -1.86", "W -1.49 -0.70 -2.02", "W 4.65 -0.76 -1.89", "W 1.40 -1.09 -1.68", "W -1.26 2.41 -1.74", "W -1.27 -3.63 -1.73", "W 1.73 2.47 -1.71", "W -4.47 -0.77 -1.74", "W 4.74 2.48 -1.73", "W 3.12 0.81 -3.46", "W -4.41 2.36 -1.88", "W 0.22 0.87 -3.49"]}}, "lone_adatom": {"binding_against_the_free_atom_eV": {"PBEsol": 7.33, "r²SCAN+rVV10": 6.72, "RPBE": 5.79}, "in_PBEsol": {"each_atom's_nearest_in_the_slab_ang": ["W 2.59, W 2.59, W 2.65, W 2.65"], "heights_over_the_clean_slab's_highest_atom_but_H_ang": [1.31], "largest_move_of_a_slab_atom_but_H_ang": 0.12, "bader_charge_e": 0.31, "atoms'_Hirshfeld_moments_muB": [0.0], "moment_of_the_cell_muB": 0.0, "work_function_eV": 3.75}}, "free_atom's_unpaired_electrons": {"PBEsol": 3.0, "r²SCAN+rVV10": 3.0, "RPBE": 3.0}, "bulk_metal_cohesive_energy_eV": {"PBEsol": 8.93, "r²SCAN+rVV10": 8.3, "RPBE": 7.48}, "clean_slab_in_PBEsol": {"work_function_eV": 4.0}, "other_runs": "Those of the lone adatom, the clean slab and the other references are in this pair's record of two atoms, and each smaller cluster's in its own.", "notes_on_the_results": {"doubts": ["With 1, 2, 3 and 4 Ta a reacted structure lies lower in PBEsol, so the intact ones that the energies use are only metastable.", "The clean slab is magnetic in r²SCAN+rVV10, which may be an artefact, and the energies there include whatever of that magnetism the metal quenches."]}, "run_times": ["relaxations with a learned potential, and not DFT, 5 runs (100 atoms): 1 to 18 s each on one shared H100.", "search for a cluster's structures on the learned potential PET-MAD-S v1.6.0 (100 atoms): 727 s on 8 vCPUs (AMD EPYC).", "search for a cluster's structures on the learned potential PET-OMat-S v1.0.0 (100 atoms): 759 s on 8 vCPUs (AMD EPYC).", "PBEsol points of a first look at a cluster, in the DFT code, 7 runs (100 atoms): 85 to 261 s each on 8 vCPUs (AMD EPYC, AMD EPYC 9755, Intel Xeon).", "PBEsol points of a first look at a cluster (first steps chosen on PET-OMat-S v1.0.0, corrected to them), in the DFT code, 8 runs (100 atoms): 121 to 379 s each on 8 vCPUs (AMD EPYC, AMD EPYC 9755, Intel Xeon).", "PBEsol points of a first look at a cluster (first steps chosen on PET-MAD-S v1.6.0, corrected to them), in the DFT code, 4 runs (100 atoms): 126 to 435 s each on 8 vCPUs (AMD EPYC, AMD EPYC 9755, Intel Xeon).", "PBEsol points that relax a cluster (first steps chosen on PET-OMat-S v1.0.0, corrected to them), in the DFT code, 3 runs (100 atoms): 171 to 655 s each on 8 vCPUs (Intel Xeon).", "PBEsol points that relax a cluster, in the DFT code, 3 runs (100 atoms): 165 to 223 s each on 8 vCPUs (AMD EPYC 9755).", "PBEsol points that relax a cluster (first steps chosen on PET-MAD-S v1.6.0, corrected to them), in the DFT code, 2 runs (100 atoms): 275 to 279 s each on 8 vCPUs (AMD EPYC).", "PBEsol points that relax a cluster, with the search for lower states (first steps chosen on PET-OMat-S v1.0.0, corrected to them), in the DFT code (100 atoms): 883 s on 32 vCPUs (AMD EPYC 9755).", "PBEsol points that relax a cluster, with the search for lower states, in the DFT code, 2 runs (100 atoms): 1,706 to 1,916 s each on 32 vCPUs (AMD EPYC 9755, Intel Xeon).", "PBEsol points that relax a cluster, with the search for lower states (first steps chosen on PET-MAD-S v1.6.0, corrected to them), in the DFT code (100 atoms): 807 s on 32 vCPUs (AMD EPYC 9755).", "r²SCAN+rVV10 points that relax a cluster, with the search for lower states (first steps chosen on PET-OMat-S v1.0.0, corrected to them), in the DFT code (100 atoms): 3,755 s on 32 vCPUs (AMD EPYC 9755).", "RPBE points that relax a cluster, with the search for lower states (first steps chosen on PET-OMat-S v1.0.0, corrected to them), in the DFT code (100 atoms): 916 s on 32 vCPUs (AMD EPYC).", "PBEsol single points of a cluster lifted off its slab, with the search for lower states, in the DFT code, 2 runs (4 atoms): 75 to 140 s each on 8 vCPUs (Intel Xeon).", "r²SCAN+rVV10 points that relax a cluster, with the search for lower states, in the DFT code (100 atoms): 7,340 s on 32 vCPUs (Intel Xeon).", "RPBE points that relax a cluster, with the search for lower states, in the DFT code (100 atoms): 1,420 s on 32 vCPUs (AMD EPYC 9755)."]}